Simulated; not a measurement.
{"property": "local vibrational modes of a defect", "host": "Hf₀.₅Zr₀.₅O₂ in hafnia's polar orthorhombic form, with Hf and Zr in alternate (001) planes", "formula": "HfZrO4", "defect": "Mg on a site of Hf paired with an interstitial H", "symbol": "Mg_Hf–H_i", "charge": "-1", "space_group_of_the_host": "Pc", "series": ["Local modes of an interstitial H paired with another defect, in Hf₀.₅Zr₀.₅O₂ in hafnia's polar orthorhombic form, with Hf and Zr in alternate (001) planes", "Local modes of Mg_Hf–H_i in Hf₀.₅Zr₀.₅O₂ in hafnia's polar orthorhombic form, with Hf and Zr in alternate (001) planes, by charge", "Local modes of Mg_Hf–H_i(-1) across hosts"], "method": "Every value is calculated by DFT, and not measured, in the plane-wave PAW program VASP 6.6.1, and is in the meta-GGA r²SCAN unless it's under another method's name. The cell has 96 sites, on the lattice of r²SCAN in our DFT code, with one mean-value k-point, a cutoff of 500 eV and the PAW files H_GW, Hf_sv_GW, Mg, O_GW_new and Zr_sv_GW. Its charge has a uniform background, and its forces no correction for that. Each run began with a rough one in PBEsol, from neutral atoms, whose mismatch in charge can set off a BRMIX warning there. The form and spin that it starts from were the lowest at this charge in HSE06, in a search of many sites, shapes and spins in our DFT code, on an earlier build, in which this charge is stable for some Fermi levels. That leaves out states whose carrier spreads into the host's bands. Such a search misses a lower form in about 4% of cases. r²SCAN relaxed that start, and moved the light atom (H#1) by ±0.02 Å along three axes. The other force constants began as the perfect supercell's in r²SCAN, with guessed springs for new bonds. Those that a local mode needs were then calculated, by further moves along it, until at least 95% of it lay along calculated moves. That analysis is by our own code. To compare methods, the screened hybrid HSE06 and the GGAs PBEsol and RPBE were each set to relax the defect in that cell, and to move it there along the highest of those modes, up to three (only the highest of a degenerate set), allowing for a small change in their shape. All keep that one lattice. Each method's own would change its values. A stretch's anharmonic levels solve Schrödinger's equation on r²SCAN's curve along that mode alone. That leaves out its coupling to bends, rotation and the neighbours' own motion, which matters most for H between two atoms or in a strong hydrogen bond. There is no dispersion term, spin–orbit coupling, temperature or zero-point expansion of the lattice.", "lab_check": "For modes of H, r²SCAN passed a check against 43 measured lines, mostly stretches, in Si, Ge, III–V and II–VI compounds and oxides. Taking the anharmonic fundamental where one is given, it was 3.3% off on average and 12% at worst, and its changes between defects in one host were 15% off, with the right sign in all 61 that were over 3%. Ten of those stretches have only a harmonic value, which was 5% too high on average. With the same anharmonic shifts, HSE06 was about 4% off (mostly too high), PBEsol 6% (mostly too low) and RPBE 3%. Over both H and heavier atoms, 45 isotope shifts were 4.6% off. Most of the measured lines were read in abstracts, reviews and tables, and no mode in a gap of the host's bands was among them.", "known_error": "In 95 defects in oxides, nitrides and other crystals with wide gaps, a cell of about twice this size changed local modes by 0.5% on average and 2.6% at most, but for one that relaxed otherwise. A 2×2×2 k-mesh changed those of about 120 defects by 0.2% on average and 3% at most. Harder PAW files at 950 eV changed 115 defects' modes by 0.5% on average and 7% at most. Moving every atom changed three defects' by at most 0.2%. A mode near a band's edge can count as local in one cell and not in another, and one can be missed if it's weakly localised, above all in a gap, or if it lies mostly on a displaced neighbour. Under 1,000 cm⁻¹ HSE06's values, which come from its forces, are now and then rough. ", "definitions": "A local mode here lies outside the perfect crystal's phonon bands (over 1% above their top, or in a gap and 2.5% clear of them), and has at least 30% of its kinetic energy on the light atoms and their neighbours. The defect's other atoms may have modes of their own, which are given apart, and only where they were calculated and lie over 2% above the bands. The point group is that of the atoms within about 3 Å of the defect, to 0.05 Å. Modes that it makes degenerate are given as one, at their mean, since the cell's shape and its k-points can split them, and can lower the point group too. Wavenumbers are harmonic unless they're called anharmonic, and are for each element's commonest isotope. Whether a mode shows in infrared absorption or Raman scattering isn't calculated. A light atom's force constants and own wavenumbers are with every other atom held, along its three principal axes, and aren't lines of a spectrum. Its quartiles are those of the wavenumbers among which its kinetic energy along that axis is shared once all atoms move. Inside the host's bands these are rough, since they rest mostly on the perfect crystal's force constants, and are no sharp lines. A small v is a vacancy.", "structure_in_r²SCAN": {"shape": "One H lies between the sites, with 1 O at 0.97 Å. One Mg lies on a 7-fold site of Hf, with 7 O at 2.07 to 2.40 Å and 1 H at 2.22 Å. Those two atoms are 2.22 Å apart.", "point_group": "C1", "atoms_Å": {"H#1": "0.000 0.000 0.000", "O#2": "-0.808 0.395 -0.363", "Zr#3": "-0.312 -0.681 -2.354", "Mg#4": "0.067 2.185 0.379", "O#5": "1.756 1.015 -0.436"}, "largest_force_left_eV/Å": 0.007}, "electrons_in_r²SCAN": {"net_spin_μB": 0, "least_gap_within_one_spin_at_the_k_point_eV": 4.66, "energies_of_other_net_spins_above_it_unrelaxed_eV": {"2 μB": 4.66}}, "top_of_the_host's_phonon_bands_in_r²SCAN": "784 cm⁻¹, from the force constants of a perfect cell of 144 sites. Those lack the long-range field of the longest longitudinal optical waves, which may lie higher, or in a gap. Without that field a gap among the optical bands can also close, and a mode in it then isn't listed.", "local_modes": [{"r²SCAN_wavenumber_cm⁻¹": 3638, "degeneracy": 1, "lies": "364% above the host's phonon bands", "motion": "It mainly stretches O#2–H#1.", "shares_of_its_kinetic_energy": {"H#1": 0.94, "O#2": 0.06}, "moves_for_a_longest_of_1": {"H#1": "0.83 -0.41 0.39", "O#2": "-0.05 0.03 -0.02"}, "changes_of_bonds_with_those_moves": {"H#1–O#2": 1.06, "H#1–Zr#3": 0.36}, "isotopes_in_r²SCAN": [{"change": "D in place of H at H#1", "wavenumber_cm⁻¹": 2645, "shift_cm⁻¹": -993.1, "ratio_of_H's_to_D's": 1.375}, {"change": "¹⁸O in place of ¹⁶O at O#2", "wavenumber_cm⁻¹": 3627, "shift_cm⁻¹": -11.3}], "anharmonic_in_r²SCAN": {"fundamental_cm⁻¹": 3471, "change_from_the_harmonic_%": -4.6, "first_overtone_cm⁻¹": 6768, "fundamental_with_D_cm⁻¹": 2557, "ratio_of_H's_to_D's": 1.357, "change_in_O#2–H#1_in_Å_and_energy_in_eV": ["-0.252 2.923", "-0.126 0.501", "0.000 0.000", "0.126 0.275", "0.252 0.848", "0.377 1.492"]}, "by_method_cm⁻¹": {"r²SCAN": 3638, "HSE06": 3709, "PBEsol": 3448, "RPBE": 3560}, "methods'_range_as_%_of_their_mean": 7.3}, {"r²SCAN_wavenumber_cm⁻¹": 896, "degeneracy": 1, "lies": "14% above the host's phonon bands", "motion": "H#1 moves across its bond to O#2: a bend, or wag.", "shares_of_its_kinetic_energy": {"H#1": 0.92}, "moves_for_a_longest_of_1": {"H#1": "0.04 0.72 0.69"}, "changes_of_bonds_with_those_moves": {"H#1–Zr#3": 0.87}, "isotopes_in_r²SCAN": [{"change": "D in place of H at H#1", "no_value": "It then mixes with other modes, or no longer counts as local."}], "by_method_cm⁻¹": {"r²SCAN": 896, "HSE06": 916, "PBEsol": 877, "RPBE": 861}, "methods'_range_as_%_of_their_mean": 6.3}], "light_atoms_in_r²SCAN": [{"atom": "H#1", "neighbours_Å": {"O#2": 0.97, "Zr#3": 2.47}, "angle_between_them_°": 70, "nearest_N_O_or_F_that_it_faces": "O#5, at 2.07 Å from it and 2.64 Å from O#2, with an angle of 115° at the H", "principal_axes": [{"axis": "-0.83 0.41 -0.39", "force_constant_eV/Å²": 46.3, "own_wavenumber_cm⁻¹": 3536, "quartiles_cm⁻¹": [3640, 3640, 3640]}, {"axis": "0.03 0.71 0.70", "force_constant_eV/Å²": 2.81, "own_wavenumber_cm⁻¹": 870, "quartiles_cm⁻¹": [900, 900, 900]}, {"axis": "0.56 0.57 -0.60", "force_constant_eV/Å²": 1.65, "own_wavenumber_cm⁻¹": 667, "quartiles_cm⁻¹": [660, 690, 740]}], "harmonic_zero_point_energy_saved_by_D_meV": 89}], "bonds_by_method_Å": {"H#1–O#2": {"r²SCAN": 0.97, "HSE06": 0.966, "PBEsol": 0.987, "RPBE": 0.976}, "H#1···O#5": {"r²SCAN": 2.075, "HSE06": 2.067, "PBEsol": 2.046, "RPBE": 2.101}}, "host_crystal": {"primitive_cell_Å": ["0.0000 5.0511 0.0000", "-0.0077 0.0000 5.0781", "5.2654 0.0000 -0.0080"], "supercell_matrices": {"96 sites": [[0, 0, 2], [1, 2, 0], [-2, 0, 1]]}}, "run_times": ["r²SCAN relaxation, force constants and local modes, in VASP, in the small cell (97 atoms): 3,136 s on 16 vCPUs (Intel Xeon).", "HSE06 relaxation and displacements, in VASP, in the small cell (97 atoms): 8,376 s on 32 vCPUs (AMD EPYC).", "PBEsol relaxation and displacements, in VASP, in the small cell (97 atoms): 615 s on 16 vCPUs (Intel Xeon).", "RPBE relaxation and displacements, in VASP, in the small cell (97 atoms): 1,010 s on 16 vCPUs (Intel Xeon).", "r²SCAN single point at another spin, in VASP, in the small cell (97 atoms): 301 s on 16 vCPUs (AMD EPYC)."]}